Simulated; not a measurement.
{"material": "Fm-3m YSe(100) on P-3m1 Ho₂O₂Se(01-11)", "family": "metals on semiconductors and insulators", "design": {"substrate": "Ho2O2Se", "film": "YSe", "fit": 1}, "method": "One abrupt interface between two stoichiometric slabs in vacuum, at 0 K, with the film strained to the substrate. Each crystal was relaxed beforehand in r²SCAN+rVV10 in VASP. The learned potential PET-MAD ranked its faces and endings, and with D3 chose the arrangement, and but for a ferromagnet set the film's thinning and inner displacements and each slab's far face, which DFT holds as they are. r²SCAN+rVV10 in our DFT code (PAW, 480 eV, dipole correction) relaxed up to 6 Å on each side of the interface, and the same atoms of each slab alone, for up to three pairs of endings. The values are those of the pair with the highest work of separation less what its two cuts cost in the potential. Band edges are those of the unstrained bulk crystals in HSE06, plus any spin–orbit shift from r²SCAN in VASP, lined up by the atoms' potentials in each slab's middle, and followed to the interface along any field there.", "check_against_measurements": {"summary": "The barriers were compared with published measurements on 249 pairs, whatever face was measured and with a pair's two barriers related by its measured gap, and were 0.45 eV off for electrons and 0.53 for holes (root mean square), with the largest misses on wide gaps. Their differences between two substrates under one metal beat predicting none, though for electrons only narrowly without the gaps of over 5 eV, but those between two metals on one substrate didn't: they were 0.44 eV off against 0.38, though 70% of those measured at 0.2 eV or more had the right sign. The works were compared with those of 62 pairs, mostly from liquid drops on ceramics or glass and then raised by 28% (the median by which the solid metals' calculated surface energies exceed their liquids' measured surface tensions), and were 0.76 J/m² too high on average, most of all on nitrides, SiC and diamond, and their differences were worse than predicting none (1.04 against 0.54 J/m²). The dipole is unchecked. Where two metals' barriers were calculated to differ by 0.65 eV or more, the measured difference was typically a third of that, so a ranking of metals is the calculation's, and may not hold in real contacts. The 25 electron barriers that were calculated at 0.6 eV or less, with 1.5 eV or more for holes, were 0.5 eV too low on average. About a fifth of the library was added after this comparison: most of its magnets, ordered alloys and semimetals, every crystal of over 24 atoms, and those with Pr, Nd or a noble gas. Eleven electron barriers with those metals, seven of them Cr's, were then 0.77 eV off, or 0.43 without Cr on BN, which was 2.2 eV too low. Three more were stopped unfinished.", "properties": {"electron barrier": {"bar": "missed, with an error in a change of substrate of 0.63 eV, against a bar of 0.40 and 1.31 for predicting no change", "least_change_taken_as_resolved": "0.65 eV"}, "hole barrier": {"bar": "missed, with an error in a change of substrate of 0.80 eV, against a bar of 0.40 and 1.71 for predicting no change", "least_change_taken_as_resolved": "0.8 eV"}}, "failed": {"a barrier's change between two metals on one substrate": "an error of 0.44 eV, against a bar of 0.40 and 0.38 for predicting no change", "work of separation": "an error in a change of 1.04 J/m², against a bar of 0.45 and 0.54 for predicting no change"}}, "known_limit": "Against measurements of liquid metals on crystals with a gap, this method's works of separation did worse than predicting no change. They are those of ideal, clean faces, and can be many times the measured ones, above all on diamond, SiC and nitrides. Where our DFT code holds a lanthanide's 4f shell in the core, it uses pslibrary's PAW files with an added f projector. That projector was set by agreement with VASP, so a repeat in VASP isn't wholly independent.", "warnings": ["The 4f electrons of Ho are held in the core, as for a trivalent atom.", "Nothing tests whether the two crystals would react, or whether this interface could be grown. Other faces, endings or oxygen contents can give very different values."], "substrate": {"formula": "Ho2O2Se", "space_group": "P-3m1", "lattice_lengths_A": [3.79, 3.79, 6.744], "face": "(01-11)", "cells_in_the_ending": 1, "outer_planes_before_relaxing": "O, Ho₂Se at 0.9 Å, O at 1.7 Å, O at 3.0 Å", "hse06_gap_eV": 2.96, "spin_orbit_coupling_included": true, "bare_ionisation_energy_eV": 5.27, "bare_electron_affinity_eV": 2.31}, "film": {"formula": "YSe", "space_group": "Fm-3m", "lattice_lengths_A": [5.742, 5.742, 5.742], "face": "(100)", "cells_in_the_ending": 1, "outer_planes_before_relaxing": "YSe, YSe at 2.9 Å", "bare_work_function_eV": 2.59}, "fit": "8 cells of YSe(100) on 5 of Ho₂O₂Se(01-11), with [01-3] along [10-1-1], in 142.1 Å² and 255 atoms; the film is strained by +4.4% and +3.3% in the plane and −0.9% along its normal", "values": {"electron_barrier_eV": 0.44, "hole_barrier_eV": 2.53, "work_of_separation_J_per_m2": 0.72, "shortest_distance_across_A": 2.14, "interface_dipole_eV": -0.16}, "standard_errors": {}, "definitions": {"electron_barrier_eV": "The substrate's conduction edge less the Fermi level.", "hole_barrier_eV": "The Fermi level less the substrate's valence edge.", "work_of_separation_J_per_m2": "The energy to part the interface into two relaxed slabs, with the film still strained.", "shortest_distance_across_A": "The shortest distance between an atom of the substrate and one of the film.", "interface_dipole_eV": "How far joining raises the film's levels against the substrate's, from where a common vacuum level puts them."}, "search": ["the learned potential PET-MAD, with D3's dispersion, relaxed 32 placings, and has a work of separation of 0.77 J/m² for this one", "Ho₂O₂Se ends, before relaxing and in one cell of its face, in O, Ho₂Se at 0.9 Å, O at 1.7 Å, O at 3.0 Å", "YSe ends, before relaxing and in one cell of its face, in YSe, YSe at 2.9 Å", "the potential has no spin, and was given Y in place of Ho"], "other_endings": [], "bonding": "shortest distance across 2.14 Å (Y–O, the film's atom first); contacts within 1.17 times their covalent radii and 0.7 Å of both atoms' shortest: Y–O 2.8 per nm² at 2.14–2.49 Å, Y–Se 2.8 per nm² at 3.02–3.51 Å, Se–Ho 3.5 per nm² at 3.09–3.51 Å, Y–Ho 2.1 per nm² at 3.71–3.79 Å", "structure": {"cell_A": [[5.684, 7.5, 0.0], [-13.264, 7.5, 0.0], [0.0, 0.0, 48.0]], "symbols": "O Ho Se Ho O O Ho Se Ho O O Ho Se Ho O O Ho Se Ho O O Ho Se Ho O O Ho Se Ho O O Ho Se Ho O O Ho Se Ho O O Ho Se Ho O O Ho Se Ho O O Ho Se Ho O O Ho Se Ho O O Ho Se Ho O O Ho Se Ho O O Ho Se Ho O O Ho Se Ho O O Ho Se Ho O O Ho Se Ho O O Ho Se Ho O O Ho Se Ho O O Ho Se Ho O O Ho Se Ho O O Ho Se Ho O O Ho Se Ho O O Ho Se Ho O O Ho Se Ho O O Ho Se Ho O O Ho Se Ho O O Ho Se Ho O O Ho Se Ho O O Ho Se Ho O O Ho Se Ho O O Ho Se Ho O O Ho Se Ho O O Ho Se Ho O Y Se Y Se Y Se Y Se Y Se Y Se Y Se Y Se Y Se Y Se Y Se Y Se Y Se Y Se Y Se Y Se Y Se Y Se Y Se Y Se Y Se Y Se Y Se Y Se Y Se Y Se Y Se Y Se Y Se Y Se Y Se Y Se Y Se Y Se Y Se Y Se Y Se Y Se Y Se Y Se", "substrate_atoms": 175, "positions_from_the_learned_potential_A": [[-7.58, 11.94, 7.31], [-5.69, 10.95, 7.91], [-7.58, 8.6, 7.78], [-7.58, 13.9, 8.27], [-5.68, 12.95, 9.01], [-5.68, 10.41, 10.1], [-7.58, 9.42, 10.84], [-7.58, 14.69, 11.04], [-5.68, 12.43, 11.17], [-7.58, 11.44, 11.88], [-7.58, 8.97, 13.13], [-5.68, 7.99, 13.87], [-5.68, 13.24, 13.99], [-7.58, 11.0, 14.12], [-5.68, 10.02, 14.85], [-5.68, 7.54, 16.08], [-11.37, 6.55, 16.82], [-7.58, 11.81, 16.94], [-5.68, 9.56, 17.07], [-7.58, 8.58, 17.81], [-5.68, 13.6, 19.03], [-7.58, 12.62, 19.77], [-5.68, 10.37, 19.89], [-7.58, 8.13, 20.02], [-7.58, 14.64, 20.76], [-7.61, 12.19, 22.02], [-5.72, 11.19, 22.65], [-7.58, 8.9, 22.94], [-7.62, 14.22, 22.97], [-5.71, 13.29, 23.7], [-5.77, 10.72, 24.85], [-7.5, 9.79, 25.81], [-9.34, 7.49, 26.22], [-5.61, 12.8, 25.8], [-7.32, 11.88, 26.88], [-3.79, 11.94, 7.31], [-1.9, 10.95, 7.91], [-3.79, 8.6, 7.78], [-9.48, 6.4, 8.27], [-7.58, 5.45, 9.01], [-1.89, 10.41, 10.1], [-3.79, 9.42, 10.84], [-9.47, 7.19, 11.04], [-7.58, 4.93, 11.17], [-3.79, 11.44, 11.88], [-3.79, 8.97, 13.13], [-1.89, 7.99, 13.87], [-7.58, 5.74, 13.99], [-3.79, 11.0, 14.12], [-1.89, 10.02, 14.85], [-1.89, 7.54, 16.08], [-7.58, 6.55, 16.82], [-3.79, 11.81, 16.94], [-1.89, 9.56, 17.07], [-3.79, 8.58, 17.81], [-7.58, 6.1, 19.03], [-3.79, 12.62, 19.77], [-1.89, 10.37, 19.89], [-3.79, 8.13, 20.02], [-9.47, 7.14, 20.76], [-3.79, 12.17, 22.02], [-1.88, 11.17, 22.64], [-3.81, 8.92, 22.82], [-9.44, 6.71, 22.96], [-7.55, 5.71, 23.75], [-1.82, 10.63, 24.81], [-3.81, 9.78, 25.45], [-5.64, 7.57, 26.18], [-7.55, 5.11, 25.87], [-3.78, 11.8, 26.19], [-5.69, 4.44, 7.31], [-3.79, 3.45, 7.91], [0.0, 8.6, 7.78], [-5.69, 6.4, 8.27], [-3.79, 5.45, 9.01], [-3.79, 2.91, 10.1], [0.0, 9.42, 10.84], [-5.68, 7.19, 11.04], [-3.79, 4.93, 11.17], [-5.68, 3.94, 11.88], [-0.0, 8.97, 13.13], [1.89, 7.99, 13.87], [-3.79, 5.74, 13.99], [-5.68, 3.5, 14.12], [-3.79, 2.52, 14.85], [1.89, 7.54, 16.08], [-3.79, 6.55, 16.82], [-5.68, 4.31, 16.94], [1.89, 9.56, 17.07], [0.0, 8.58, 17.81], [-3.79, 6.1, 19.03], [-5.68, 5.12, 19.77], [-3.79, 2.87, 19.89], [-0.0, 8.13, 20.02], [-5.68, 7.14, 20.76], [-5.67, 4.65, 22.0], [-3.79, 3.66, 22.73], [0.03, 8.88, 22.86], [-5.69, 6.7, 22.96], [-3.85, 5.67, 23.81], [-3.85, 3.15, 25.02], [-0.04, 9.57, 25.57], [-2.03, 7.48, 25.84], [-3.98, 5.19, 25.97], [-5.87, 3.89, 26.87], [1.89, 4.44, 7.31], [-9.48, 10.95, 7.91], [-11.37, 8.6, 7.78], [1.89, 6.4, 8.27], [3.79, 5.45, 9.01], [-9.47, 10.41, 10.1], [-11.37, 9.42, 10.84], [1.9, 7.19, 11.04], [-9.47, 12.43, 11.17], [1.9, 3.94, 11.88], [-11.37, 8.97, 13.13], [-9.47, 7.99, 13.87], [3.79, 5.74, 13.99], [1.89, 3.5, 14.12], [-9.47, 10.02, 14.85], [-9.47, 7.54, 16.08], [3.79, 6.55, 16.82], [1.89, 4.31, 16.94], [-9.47, 9.56, 17.07], [-11.37, 8.58, 17.81], [3.79, 6.1, 19.03], [1.89, 5.12, 19.77], [-9.47, 10.37, 19.89], [-11.37, 8.13, 20.02], [1.89, 7.14, 20.76], [1.9, 4.67, 22.07], [-9.45, 11.19, 22.76], [-11.37, 8.95, 22.96], [1.9, 6.66, 23.03], [3.81, 5.74, 23.89], [-9.31, 10.72, 24.96], [-11.27, 9.68, 25.7], [-0.05, 0.17, 26.32], [-9.34, 12.66, 26.14], [2.62, 3.64, 27.15], [-1.9, 4.44, 7.31], [-0.0, 3.45, 7.91], [-1.89, 1.1, 7.78], [-1.9, 6.4, 8.27], [0.0, 5.45, 9.01], [0.0, 2.91, 10.1], [-1.89, 1.92, 10.84], [-1.89, 7.19, 11.04], [0.0, 4.93, 11.17], [-1.89, 3.94, 11.88], [-1.89, 1.47, 13.13], [0.0, 0.49, 13.87], [0.0, 5.74, 13.99], [-1.89, 3.5, 14.12], [0.0, 2.52, 14.85], [-0.0, 0.04, 16.08], [0.0, 6.55, 16.82], [-1.89, 4.31, 16.94], [-0.0, 2.06, 17.07], [-1.89, 1.08, 17.81], [-0.0, 6.1, 19.03], [-1.89, 5.12, 19.77], [0.0, 2.87, 19.89], [3.79, 8.13, 20.02], [-1.89, 7.14, 20.76], [-1.9, 4.65, 22.05], [-0.01, 3.69, 22.78], [-1.9, 1.44, 23.06], [-1.92, 6.68, 22.99], [-0.02, 5.71, 23.83], [0.03, 3.28, 25.19], [-1.94, 2.33, 25.85], [1.82, 7.3, 26.29], [-0.23, 5.31, 26.01], [-2.12, 4.41, 26.87], [-8.26, 6.85, 40.34], [-7.31, 9.66, 40.69], [-7.31, 9.66, 37.75], [-8.26, 6.84, 37.64], [-8.26, 6.84, 34.86], [-7.31, 9.66, 34.86], [-7.32, 9.62, 32.0], [-8.27, 6.81, 32.01], [-8.4, 6.81, 29.23], [-7.43, 9.5, 29.08], [-10.15, 10.6, 40.34], [4.06, 5.91, 40.69], [4.06, 5.9, 37.75], [-10.15, 10.59, 37.64], [-10.15, 10.59, 34.86], [4.06, 5.91, 34.86], [4.06, 5.89, 32.05], [-10.18, 10.57, 32.03], [-10.26, 10.54, 29.19], [3.97, 5.88, 29.19], [-6.36, 12.47, 40.34], [-11.1, 7.78, 40.69], [-11.1, 7.78, 37.75], [-6.36, 12.47, 37.64], [-6.36, 12.47, 34.86], [-11.1, 7.78, 34.86], [-11.13, 7.75, 32.07], [-6.39, 12.42, 31.98], [-6.62, 12.26, 29.15], [-11.16, 7.65, 29.26], [-2.57, 4.97, 40.34], [-1.63, 7.78, 40.69], [-1.62, 7.78, 37.75], [-2.57, 4.97, 37.64], [-2.57, 4.97, 34.86], [-1.63, 7.78, 34.86], [-1.61, 7.79, 32.05], [-2.55, 4.98, 32.01], [-2.41, 4.94, 29.19], [-1.55, 7.88, 29.22], [1.22, 6.85, 40.34], [-3.52, 2.16, 40.69], [-3.52, 2.15, 37.75], [1.22, 6.84, 37.64], [1.22, 6.84, 34.86], [-3.52, 2.16, 34.86], [-3.48, 2.16, 31.98], [1.22, 6.86, 32.02], [1.24, 6.96, 29.24], [-3.41, 2.19, 29.06], [-0.68, 1.22, 40.34], [0.27, 4.03, 40.69], [0.27, 4.03, 37.75], [-0.68, 1.22, 37.64], [-0.68, 1.22, 34.86], [0.27, 4.03, 34.86], [0.26, 4.03, 32.01], [-0.68, 1.21, 32.02], [-0.6, 1.11, 29.25], [0.28, 4.09, 29.11], [-4.47, 8.72, 40.34], [-3.52, 11.53, 40.69], [-3.52, 11.53, 37.75], [-4.47, 8.72, 37.64], [-4.47, 8.72, 34.86], [-3.52, 11.53, 34.86], [-3.55, 11.5, 32.0], [-4.47, 8.72, 32.01], [-4.5, 8.66, 29.24], [-3.56, 11.48, 29.14], [-0.68, 10.6, 40.34], [-5.42, 5.91, 40.69], [-5.41, 5.9, 37.75], [-0.68, 10.59, 37.64], [-0.68, 10.59, 34.86], [-5.42, 5.91, 34.86], [-5.38, 5.93, 32.04], [-0.66, 10.62, 31.96], [-0.56, 10.77, 29.07], [-5.24, 5.91, 29.22]], "relaxed_positions_A": [[-7.58, 11.94, 7.31], [-5.69, 10.95, 7.91], [-7.58, 8.6, 7.78], [-7.58, 13.9, 8.27], [-5.68, 12.95, 9.01], [-5.68, 10.41, 10.1], [-7.58, 9.42, 10.84], [-7.58, 14.69, 11.04], [-5.68, 12.43, 11.17], [-7.58, 11.44, 11.88], [-7.58, 8.97, 13.13], [-5.68, 7.99, 13.87], [-5.68, 13.24, 13.99], [-7.58, 11.0, 14.12], [-5.68, 10.02, 14.85], [-5.68, 7.54, 16.08], [-11.37, 6.55, 16.82], [-7.58, 11.81, 16.94], [-5.68, 9.56, 17.07], [-7.58, 8.58, 17.81], [-5.68, 13.6, 19.03], [-7.58, 12.62, 19.77], [-5.68, 10.37, 19.89], [-7.58, 8.13, 20.02], [-7.58, 14.64, 20.76], [-7.6, 12.19, 21.97], [-5.71, 11.2, 22.66], [-7.58, 8.91, 22.85], [-7.62, 14.22, 22.98], [-5.7, 13.28, 23.64], [-5.79, 10.72, 24.8], [-7.5, 9.81, 25.77], [-9.34, 7.5, 26.01], [-5.61, 12.8, 25.76], [-7.39, 11.89, 26.71], [-3.79, 11.94, 7.31], [-1.9, 10.95, 7.91], [-3.79, 8.6, 7.78], [-9.48, 6.4, 8.27], [-7.58, 5.45, 9.01], [-1.89, 10.41, 10.1], [-3.79, 9.42, 10.84], [-9.47, 7.19, 11.04], [-7.58, 4.93, 11.17], [-3.79, 11.44, 11.88], [-3.79, 8.97, 13.13], [-1.89, 7.99, 13.87], [-7.58, 5.74, 13.99], [-3.79, 11.0, 14.12], [-1.89, 10.02, 14.85], [-1.89, 7.54, 16.08], [-7.58, 6.55, 16.82], [-3.79, 11.81, 16.94], [-1.89, 9.56, 17.07], [-3.79, 8.58, 17.81], [-7.58, 6.1, 19.03], [-3.79, 12.62, 19.77], [-1.89, 10.37, 19.89], [-3.79, 8.13, 20.02], [-9.47, 7.14, 20.76], [-3.79, 12.17, 21.97], [-1.87, 11.17, 22.65], [-3.8, 8.93, 22.78], [-9.43, 6.69, 22.97], [-7.54, 5.7, 23.66], [-1.78, 10.63, 24.76], [-3.8, 9.79, 25.44], [-5.66, 7.54, 25.93], [-7.53, 5.13, 25.81], [-3.76, 11.85, 25.95], [-5.69, 4.44, 7.31], [-3.79, 3.45, 7.91], [0.0, 8.6, 7.78], [-5.69, 6.4, 8.27], [-3.79, 5.45, 9.01], [-3.79, 2.91, 10.1], [0.0, 9.42, 10.84], [-5.68, 7.19, 11.04], [-3.79, 4.93, 11.17], [-5.68, 3.94, 11.88], [0.0, 8.97, 13.13], [1.89, 7.99, 13.87], [-3.79, 5.74, 13.99], [-5.68, 3.5, 14.12], [-3.79, 2.52, 14.85], [1.89, 7.54, 16.08], [-3.79, 6.55, 16.82], [-5.68, 4.31, 16.94], [1.89, 9.56, 17.07], [0.0, 8.58, 17.81], [-3.79, 6.1, 19.03], [-5.68, 5.12, 19.77], [-3.79, 2.87, 19.89], [0.0, 8.13, 20.02], [-5.68, 7.14, 20.76], [-5.66, 4.65, 21.95], [-3.79, 3.66, 22.72], [0.03, 8.88, 22.82], [-5.68, 6.7, 22.97], [-3.84, 5.65, 23.72], [-3.85, 3.15, 24.93], [-0.04, 9.58, 25.57], [-2.02, 7.46, 25.75], [-3.98, 5.16, 25.91], [-5.82, 3.96, 26.72], [1.89, 4.44, 7.31], [-9.48, 10.95, 7.91], [-11.37, 8.6, 7.78], [1.89, 6.4, 8.27], [3.79, 5.45, 9.01], [-9.47, 10.41, 10.1], [-11.37, 9.42, 10.84], [1.9, 7.19, 11.04], [-9.47, 12.43, 11.17], [1.9, 3.94, 11.88], [-11.37, 8.97, 13.13], [-9.47, 7.99, 13.87], [3.79, 5.74, 13.99], [1.89, 3.5, 14.12], [-9.47, 10.02, 14.85], [-9.47, 7.54, 16.08], [3.79, 6.55, 16.82], [1.89, 4.31, 16.94], [-9.47, 9.56, 17.07], [-11.37, 8.58, 17.81], [3.79, 6.1, 19.03], [1.89, 5.12, 19.77], [-9.47, 10.37, 19.89], [-11.37, 8.13, 20.02], [1.89, 7.14, 20.76], [1.88, 4.67, 22.01], [-9.45, 11.2, 22.73], [-11.36, 8.95, 22.88], [1.89, 6.65, 23.02], [3.8, 5.72, 23.77], [-9.32, 10.72, 24.86], [-11.27, 9.66, 25.64], [-0.05, 0.13, 26.07], [-9.34, 12.65, 26.04], [2.64, 3.65, 27.01], [-1.9, 4.44, 7.31], [-0.0, 3.45, 7.91], [-1.89, 1.1, 7.78], [-1.9, 6.4, 8.27], [0.0, 5.45, 9.01], [0.0, 2.91, 10.1], [-1.89, 1.92, 10.84], [-1.89, 7.19, 11.04], [0.0, 4.93, 11.17], [-1.89, 3.94, 11.88], [-1.89, 1.47, 13.13], [0.0, 0.49, 13.87], [0.0, 5.74, 13.99], [-1.89, 3.5, 14.12], [0.0, 2.52, 14.85], [0.0, 0.04, 16.08], [0.0, 6.55, 16.82], [-1.89, 4.31, 16.94], [0.0, 2.06, 17.07], [-1.89, 1.08, 17.81], [0.0, 6.1, 19.03], [-1.89, 5.12, 19.77], [0.0, 2.87, 19.89], [3.79, 8.13, 20.02], [-1.89, 7.14, 20.76], [-1.9, 4.65, 21.99], [-0.01, 3.69, 22.77], [-1.9, 1.43, 22.95], [-1.93, 6.67, 22.99], [-0.03, 5.69, 23.74], [0.05, 3.29, 25.07], [-1.92, 2.35, 25.78], [1.83, 7.27, 26.11], [-0.22, 5.31, 25.95], [-2.1, 4.41, 26.7], [-8.26, 6.91, 40.19], [-7.32, 9.72, 40.54], [-7.31, 9.72, 37.6], [-8.26, 6.91, 37.49], [-8.26, 6.91, 34.71], [-7.32, 9.72, 34.71], [-7.26, 9.75, 31.78], [-8.26, 6.89, 31.87], [-8.43, 6.82, 29.05], [-7.46, 9.52, 28.86], [-10.16, 10.66, 40.19], [4.05, 5.97, 40.54], [4.05, 5.97, 37.6], [-10.16, 10.66, 37.49], [-10.16, 10.66, 34.71], [4.05, 5.97, 34.71], [4.13, 5.96, 31.87], [-10.19, 10.63, 31.89], [-10.29, 10.59, 29.05], [3.94, 5.94, 29.03], [-6.37, 12.53, 40.19], [-11.11, 7.85, 40.54], [-11.1, 7.84, 37.6], [-6.37, 12.53, 37.49], [-6.37, 12.53, 34.71], [-11.11, 7.84, 34.71], [-11.2, 7.74, 31.84], [-6.38, 12.49, 31.87], [-6.6, 12.29, 29.04], [-11.17, 7.73, 29.02], [-2.58, 5.03, 40.19], [-1.63, 7.85, 40.54], [-1.63, 7.84, 37.6], [-2.58, 5.03, 37.49], [-2.58, 5.03, 34.71], [-1.63, 7.84, 34.71], [-1.64, 7.87, 31.83], [-2.56, 5.03, 31.87], [-2.43, 5.06, 29.03], [-1.6, 7.94, 29.03], [1.21, 6.91, 40.19], [-3.53, 2.22, 40.54], [-3.52, 2.22, 37.6], [1.21, 6.91, 37.49], [1.21, 6.91, 34.71], [-3.53, 2.22, 34.71], [-3.47, 2.21, 31.75], [1.24, 6.9, 31.87], [1.16, 7.02, 29.04], [-3.44, 2.25, 28.83], [-0.68, 1.28, 40.19], [0.26, 4.1, 40.54], [0.26, 4.09, 37.6], [-0.68, 1.28, 37.49], [-0.68, 1.28, 34.71], [0.26, 4.09, 34.71], [0.2, 4.12, 31.8], [-0.69, 1.28, 31.87], [-0.6, 1.17, 29.04], [0.26, 4.12, 28.92], [-4.47, 8.78, 40.19], [-3.53, 11.6, 40.54], [-3.52, 11.59, 37.6], [-4.47, 8.78, 37.49], [-4.47, 8.78, 34.71], [-3.53, 11.59, 34.71], [-3.6, 11.55, 31.77], [-4.47, 8.77, 31.85], [-4.5, 8.74, 29.01], [-3.53, 11.55, 28.92], [-0.68, 10.66, 40.19], [-5.42, 5.97, 40.54], [-5.42, 5.97, 37.6], [-0.68, 10.66, 37.49], [-0.68, 10.66, 34.71], [-5.42, 5.97, 34.71], [-5.33, 5.96, 31.84], [-0.67, 10.68, 31.83], [-0.59, 10.79, 28.91], [-5.34, 5.99, 29.04]], "largest_force_eV_per_A": 0.034}, "run_times": ["structure search with the learned potential PET-MAD and D3 (255 atoms): 470 s on 16 vCPUs (AMD EPYC).", "r²SCAN+rVV10 potentials and edges of a bulk crystal in our DFT code (5 atoms): 5 s on 16 vCPUs (AMD EPYC).", "HSE06 band edges of a bulk crystal in our DFT code (5 atoms): 34 s on 16 vCPUs (AMD EPYC).", "r²SCAN+rVV10 relaxation of a slab in our DFT code, 4 runs (80 to 255 atoms): 143 to 3,633 s each on 16 vCPUs (AMD EPYC, Intel Xeon).", "r²SCAN+rVV10 single point of a slab in our DFT code (255 atoms): 390 s on 60 vCPUs (AMD EPYC).", "r²SCAN+rVV10 single point of a slab in our DFT code, 2 runs (80 to 175 atoms): 60 to 349 s each on 16 vCPUs (AMD EPYC)."]}